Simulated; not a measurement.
{"material": "P2₁/c Ba₂TiO₄(10-1) on C2/m SrBi₂O₄(100)", "family": "junctions of semiconductors and insulators", "design": {"substrate": "SrBi2O4", "film": "Ba2TiO4", "fit": 1}, "method": "One abrupt interface between two stoichiometric slabs in vacuum, at 0 K, with the film strained to the substrate. Indices are on the axes of each space group's standard setting. Each crystal was relaxed beforehand in r²SCAN+rVV10 in VASP. The learned potential PET-MAD ranked its faces and endings, and with D3 chose the arrangement, and but for magnetic metals and some other magnets set the film's thinning and inner displacements and each slab's far face, which DFT holds as they are. r²SCAN+rVV10 in our DFT code (PAW, 480 eV, dipole correction) relaxed up to 6 Å on each side of the interface, and the same atoms of each slab alone, for up to three pairs of endings. The values are those of the pair with the highest work of separation less the cost of its two cuts, which is the potential's less what the bare slabs gain in DFT. Band edges are those of the unstrained bulk crystals in HSE06, plus any spin–orbit shift from r²SCAN in VASP, lined up by the atoms' potentials in each slab's middle, and followed to the interface along any field there.", "check_against_measurements": {"summary": "The valence offsets were compared with published measurements on 103 pairs, whatever face was measured, and the conduction offsets on 40, many of them derived from measured gaps. They were 0.91 and 0.93 eV off (root mean square). Half of the valence offsets were within 0.38 eV, but 19 missed by over 1 eV, and the worst by 3.9 eV. Sorted afterwards, those with a face that is said to be made neutral by a partly filled plane, or with a warning of a field, did no better than predicting no change, and those with a gap of over 6 eV were about 1.2 eV off. The work and the dipole are unchecked. About a fifth of the library was added after this comparison: most of its magnets, ordered alloys and semimetals, every crystal of over 24 atoms, and those with Pr, Nd or a noble gas.", "properties": {"valence offset": {"bar": "missed, with a mean error in a change of 0.92 eV, against a bar of 0.35 and 1.76 for predicting no change", "least_change_taken_as_resolved": "0.95 eV"}, "conduction offset": {"bar": "missed, with a mean error in a change of 0.70 eV, against a bar of 0.35 and 1.42 for predicting no change", "least_change_taken_as_resolved": "0.95 eV"}}}, "known_limit": "Our DFT code often warns that a k-mesh, which is shifted off Γ, lacks the crystal's symmetry. For 107 bulk crystals with that warning, the HSE06 gaps were within 0.1 eV of VASP's. Its effect on the slabs is untested.", "warnings": ["Only those faces of Ba₂TiO₄ that have small cells were tried, so it may have one of lower energy.", "Nothing tests how far the two crystals would react in time, or whether this interface could be grown. Other faces, endings or oxygen contents can give very different values."], "caution": "Some of these results are doubtful; see the notes after them.", "substrate": {"formula": "SrBi2O4", "space_group": "C2/m", "lattice_lengths_A": [19.207, 4.337, 6.036], "face": "(100)", "cells_in_the_ending": 1, "outer_planes_before_relaxing": "BiO₂, Bi at 0.4 Å, O at 1.9 Å, O at 2.5 Å", "on_the_relaxed_bare_face": "each element's outermost atom lies at a depth of 0.0 Å for Bi, 0.3 Å for O and 3.1 Å for Sr", "hse06_gap_eV": 3.53, "r2scan_rvv10_gap_without_spin_orbit_coupling_eV": 2.99, "spin_orbit_coupling_included": true, "bare_ionisation_energy_eV": 5.39, "bare_electron_affinity_eV": 1.85}, "film": {"formula": "Ba2TiO4", "space_group": "P2_1/c", "lattice_lengths_A": [6.095, 7.654, 11.82], "face": "(10-1)", "cells_in_the_ending": 1, "outer_planes_before_relaxing": "O₂, O₂ at 1.2 Å, Ba₄Ti₂ at 1.5 Å, O₂ at 1.8 Å (the cut goes through a plane of O₄, and leaves it partly filled, with O₂)", "on_the_relaxed_bare_face": "each element's outermost atom lies at a depth of 0.0 Å for O, 0.5 Å for Ba and 1.2 Å for Ti", "note": "The lattice lengths are the unstrained crystal's, and the bare levels the strained film's.", "hse06_gap_eV": 5.76, "r2scan_rvv10_gap_without_spin_orbit_coupling_eV": 4.77, "spin_orbit_coupling_included": true, "bare_ionisation_energy_eV": 6.02, "bare_electron_affinity_eV": 0.25}, "fit": "1 cell of Ba₂TiO₄(10-1) on 3 of SrBi₂O₄(100), with [010] along [011], in 78.5 Å² and 168 atoms; the film is strained by +0.8% and −3.0% in the plane and +1.2% along its normal", "values": {"valence_offset_eV": -0.7, "conduction_offset_eV": 1.53, "work_of_separation_J_per_m2": 0.46, "shortest_distance_across_A": 2.7, "interface_dipole_eV": -0.07, "alignment": "straddling (type I), with the lower conduction edge in SrBi₂O₄ and the higher valence edge in SrBi₂O₄"}, "standard_errors": {}, "definitions": {"valence_offset_eV": "The film's valence edge less the substrate's.", "conduction_offset_eV": "The film's conduction edge less the substrate's.", "work_of_separation_J_per_m2": "The energy to part the interface into two relaxed slabs, with the film still strained.", "shortest_distance_across_A": "The shortest distance between an atom of the substrate and one of the film.", "interface_dipole_eV": "How far joining raises the film's levels against the substrate's, from where a common vacuum level puts them."}, "search": ["the learned potential PET-MAD, with D3's dispersion, relaxed 32 placings, and has a work of separation of 0.48 J/m² for this one", "SrBi₂O₄ ends, before relaxing and in one cell of its face, in BiO₂, Bi at 0.4 Å, O at 1.9 Å, O at 2.5 Å", "Ba₂TiO₄ ends, before relaxing and in one cell of its face, in O₂, O₂ at 1.2 Å, Ba₄Ti₂ at 1.5 Å, O₂ at 1.8 Å (the cut goes through a plane of O₄, and leaves it partly filled, with O₂)"], "other_endings": [], "bonding": "shortest distance across 2.70 Å (O–Bi, the film's atom first); contacts within 1.17 times their covalent radii and 0.7 Å of both atoms' shortest: Ba–O 3.8 per nm² at 2.97–3.21 Å, Ba–Bi 1.3 per nm² at 3.88 Å", "structure": {"cell_A": [[4.337, 6.036, 0.0], [-8.675, 6.036, 0.0], [0.0, 0.0, 50.4]], "symbols": "Bi O O Bi O O Sr Sr O O Bi O O Bi Bi O O Bi O O Sr Sr O O Bi O O Bi Bi O O Bi O O Sr Sr O O Bi O O Bi Bi O O Bi O O Sr Sr O O Bi O O Bi Bi O O Bi O O Sr Sr O O Bi O O Bi Bi O O Bi O O Sr Sr O O Bi O O Bi O O O O Ba Ba Ti Ti Ba Ba O O O O O O O O Ba Ba Ti Ti Ba Ba O O O O O O O O Ba Ba Ti Ti Ba Ba O O O O O O O O Ba Ba Ti Ti Ba Ba O O O O O O O O Ba Ba Ti Ti Ba Ba O O O O O O O O Ba Ba Ti Ti Ba Ba O O O O", "substrate_atoms": 84, "positions_from_the_learned_potential_A": [[-2.17, 9.14, 7.13], [-4.33, 9.77, 7.43], [-6.5, 5.21, 7.47], [-4.34, 11.93, 7.56], [-2.17, 8.42, 9.02], [-4.34, 5.84, 9.57], [-4.34, 9.46, 10.19], [-2.17, 6.59, 10.71], [-2.17, 10.22, 11.34], [-4.34, 7.63, 11.88], [-2.17, 10.15, 13.35], [-4.34, 10.83, 13.5], [-2.17, 6.28, 13.51], [-0.0, 6.93, 13.79], [-4.34, 9.82, 16.68], [-2.17, 10.47, 16.97], [-4.34, 11.95, 16.97], [-2.17, 6.6, 17.12], [-4.34, 3.08, 18.6], [-2.16, 6.46, 19.12], [-2.15, 10.16, 19.77], [-4.31, 7.22, 20.22], [-4.38, 11.02, 21.06], [-2.15, 8.28, 21.3], [-4.29, 4.89, 23.03], [-6.52, 5.49, 23.36], [-4.36, 7.04, 22.78], [-2.22, 7.77, 23.27], [2.17, 3.1, 7.13], [0.0, 3.73, 7.43], [2.17, 5.21, 7.47], [-0.0, 5.89, 7.56], [-6.5, 8.42, 9.02], [-4.34, 11.88, 9.57], [0.0, 3.43, 10.19], [-6.5, 6.59, 10.71], [2.17, 4.19, 11.34], [0.0, 1.6, 11.88], [2.17, 4.11, 13.35], [0.0, 4.8, 13.5], [-6.51, 6.28, 13.51], [-4.34, 6.93, 13.79], [0.0, 3.79, 16.68], [2.17, 4.43, 16.97], [0.0, 5.92, 16.97], [-6.51, 6.6, 17.12], [-4.34, 9.12, 18.6], [-6.51, 6.52, 19.13], [2.17, 4.09, 19.77], [-0.02, 1.26, 20.26], [-0.02, 4.86, 20.95], [-6.67, 8.28, 21.49], [-4.36, 10.92, 23.07], [2.11, 5.47, 23.43], [-0.03, 0.96, 23.57], [-6.42, 7.65, 23.4], [-2.17, 3.1, 7.13], [-4.33, 3.73, 7.43], [-2.17, 5.21, 7.47], [-4.34, 5.89, 7.56], [-2.17, 2.38, 9.02], [0.0, 5.84, 9.57], [-4.34, 3.43, 10.19], [2.17, 6.59, 10.71], [-2.17, 4.19, 11.34], [0.0, 7.63, 11.88], [-2.17, 4.11, 13.35], [-4.34, 4.8, 13.5], [2.17, 6.28, 13.51], [-0.0, 0.89, 13.79], [-4.34, 3.79, 16.68], [-2.17, 4.43, 16.97], [-4.34, 5.92, 16.97], [2.17, 6.6, 17.12], [-0.0, 3.08, 18.6], [2.16, 6.49, 19.13], [-2.19, 4.07, 19.75], [-0.01, 7.27, 20.26], [-4.28, 4.83, 20.98], [-2.08, 2.2, 21.48], [-0.04, 4.84, 22.95], [-2.14, 5.57, 23.47], [-0.03, 7.0, 22.95], [-2.28, 1.63, 23.43], [-7.41, 5.75, 43.27], [1.73, 3.76, 43.13], [-0.83, 5.13, 42.17], [-3.69, 8.91, 42.52], [-1.7, 7.46, 41.84], [-5.86, 7.64, 42.23], [0.32, 3.75, 42.02], [-2.97, 10.5, 42.02], [3.1, 5.97, 42.84], [-3.0, 3.78, 41.57], [-0.73, 2.26, 42.02], [-5.61, 4.14, 41.46], [-3.96, 11.26, 40.66], [1.08, 3.78, 40.36], [0.3, 7.71, 40.32], [-3.1, 6.0, 40.25], [-5.65, 7.34, 39.45], [-1.96, 3.24, 39.15], [0.23, 1.52, 39.16], [-0.57, 5.32, 38.94], [-3.93, 6.99, 38.95], [1.19, 7.98, 38.77], [-5.88, 4.44, 38.81], [-5.44, 10.06, 38.76], [-3.05, 8.51, 38.7], [2.07, 6.46, 38.34], [-0.02, 8.36, 37.47], [-3.99, 6.09, 37.36], [-7.9, 5.64, 37.32], [1.13, 3.39, 37.21], [-0.93, 5.24, 36.26], [-4.49, 9.23, 36.03], [-2.12, 7.71, 35.96], [-6.01, 7.3, 35.88], [-0.02, 3.72, 35.85], [-3.61, 10.75, 35.74], [1.82, 6.36, 35.73], [-3.43, 4.1, 35.65], [-1.19, 2.41, 35.57], [-6.19, 4.43, 35.34], [-4.36, 11.68, 34.38], [0.85, 4.09, 34.28], [-0.03, 7.84, 34.25], [-3.51, 6.3, 34.15], [-6.01, 7.52, 33.18], [-2.32, 3.49, 32.96], [-0.1, 1.8, 32.87], [-0.99, 5.57, 32.79], [-4.25, 7.22, 32.78], [0.84, 8.22, 32.68], [-6.18, 4.64, 32.64], [2.94, 4.22, 32.56], [-3.36, 8.74, 32.49], [1.74, 6.7, 32.25], [-0.32, 8.56, 31.32], [-4.3, 6.3, 31.2], [-8.2, 5.85, 31.17], [0.83, 3.6, 31.06], [-1.26, 5.41, 30.12], [-4.79, 9.44, 29.95], [-2.41, 7.95, 29.88], [-6.29, 7.49, 29.71], [-0.36, 3.89, 29.71], [-3.96, 10.96, 29.57], [1.42, 6.52, 29.57], [-3.74, 4.34, 29.48], [-1.49, 2.54, 29.46], [-6.56, 4.61, 29.11], [3.86, 5.78, 28.19], [0.5, 4.12, 28.11], [-0.3, 8.08, 28.27], [-3.85, 6.79, 28.08], [-6.5, 7.6, 27.0], [-2.64, 3.64, 26.84], [-0.48, 1.95, 26.86], [-1.85, 5.91, 26.34], [-4.71, 7.48, 26.62], [0.5, 8.32, 26.66], [-6.48, 4.61, 26.33], [2.37, 4.45, 26.37], [-4.16, 9.12, 26.09], [1.48, 6.82, 26.41], [-0.87, 8.55, 25.53], [-4.38, 6.17, 25.47]], "relaxed_positions_A": [[-2.17, 9.14, 7.13], [-4.33, 9.77, 7.43], [-6.5, 5.21, 7.47], [-4.34, 11.93, 7.56], [-2.17, 8.42, 9.02], [-4.34, 5.84, 9.57], [-4.34, 9.46, 10.19], [-2.17, 6.59, 10.71], [-2.17, 10.22, 11.34], [-4.34, 7.63, 11.88], [-2.17, 10.15, 13.35], [-4.34, 10.83, 13.5], [-2.17, 6.28, 13.51], [0.0, 6.93, 13.79], [-4.34, 9.82, 16.68], [-2.17, 10.47, 16.97], [-4.34, 11.95, 16.97], [-2.17, 6.6, 17.12], [-4.34, 3.08, 18.6], [-2.16, 6.47, 19.12], [-2.15, 10.17, 19.78], [-4.31, 7.22, 20.23], [-4.37, 11.01, 21.04], [-2.15, 8.29, 21.32], [-4.3, 4.89, 23.03], [-6.52, 5.49, 23.33], [-4.37, 7.03, 22.76], [-2.23, 7.76, 23.28], [2.17, 3.1, 7.13], [0.0, 3.73, 7.43], [2.17, 5.21, 7.47], [-0.0, 5.89, 7.56], [-6.5, 8.42, 9.02], [-4.34, 11.88, 9.57], [0.0, 3.43, 10.19], [-6.5, 6.59, 10.71], [2.17, 4.19, 11.34], [0.0, 1.6, 11.88], [2.17, 4.11, 13.35], [0.0, 4.8, 13.5], [-6.51, 6.28, 13.51], [-4.34, 6.93, 13.79], [0.0, 3.79, 16.68], [2.17, 4.43, 16.97], [0.0, 5.92, 16.97], [-6.51, 6.6, 17.12], [-4.34, 9.12, 18.6], [-6.51, 6.53, 19.13], [2.17, 4.1, 19.78], [-0.02, 1.27, 20.28], [-0.03, 4.85, 20.95], [-6.66, 8.3, 21.49], [-4.36, 10.92, 23.06], [2.11, 5.48, 23.38], [-0.03, 0.96, 23.51], [-6.41, 7.64, 23.4], [-2.17, 3.1, 7.13], [-4.33, 3.73, 7.43], [-2.17, 5.21, 7.47], [-4.34, 5.89, 7.56], [-2.17, 2.38, 9.02], [0.0, 5.84, 9.57], [-4.34, 3.43, 10.19], [2.17, 6.59, 10.71], [-2.17, 4.19, 11.34], [0.0, 7.63, 11.88], [-2.17, 4.11, 13.35], [-4.34, 4.8, 13.5], [2.17, 6.28, 13.51], [0.0, 0.89, 13.79], [-4.34, 3.79, 16.68], [-2.17, 4.43, 16.97], [-4.34, 5.92, 16.97], [2.17, 6.6, 17.12], [0.0, 3.08, 18.6], [2.16, 6.5, 19.13], [-2.2, 4.07, 19.76], [-0.01, 7.27, 20.28], [-4.29, 4.83, 20.97], [-2.09, 2.2, 21.48], [-0.04, 4.85, 22.96], [-2.15, 5.57, 23.43], [-0.04, 7.0, 22.93], [-2.29, 1.62, 23.42], [-7.4, 5.74, 43.25], [1.74, 3.75, 43.11], [-0.83, 5.12, 42.14], [-3.69, 8.9, 42.5], [-1.69, 7.45, 41.82], [-5.85, 7.63, 42.21], [0.33, 3.74, 42.0], [-2.97, 10.49, 41.99], [3.11, 5.96, 42.81], [-2.99, 3.77, 41.55], [-0.73, 2.25, 42.0], [-5.61, 4.13, 41.44], [-3.95, 11.25, 40.63], [1.08, 3.77, 40.34], [0.3, 7.7, 40.29], [-3.09, 6.0, 40.22], [-5.65, 7.33, 39.42], [-1.96, 3.23, 39.13], [0.23, 1.51, 39.13], [-0.56, 5.31, 38.92], [-3.92, 6.98, 38.93], [1.2, 7.97, 38.75], [-5.87, 4.43, 38.79], [-5.43, 10.05, 38.74], [-3.04, 8.5, 38.68], [2.08, 6.45, 38.31], [-0.01, 8.35, 37.45], [-3.99, 6.08, 37.33], [-7.89, 5.63, 37.3], [1.14, 3.38, 37.19], [-0.92, 5.23, 36.24], [-4.48, 9.22, 36.01], [-2.11, 7.7, 35.94], [-6.0, 7.29, 35.86], [-0.01, 3.71, 35.83], [-3.6, 10.74, 35.72], [1.82, 6.35, 35.7], [-3.42, 4.09, 35.63], [-1.19, 2.4, 35.55], [-6.18, 4.42, 35.31], [-4.35, 11.67, 34.36], [0.86, 4.08, 34.26], [-0.02, 7.83, 34.22], [-3.5, 6.29, 34.13], [-6.0, 7.51, 33.16], [-2.31, 3.48, 32.94], [-0.09, 1.79, 32.85], [-0.99, 5.56, 32.77], [-4.24, 7.21, 32.75], [0.85, 8.21, 32.65], [-6.18, 4.63, 32.62], [2.95, 4.21, 32.54], [-3.36, 8.73, 32.46], [1.75, 6.69, 32.23], [-0.31, 8.55, 31.29], [-4.29, 6.29, 31.18], [-8.19, 5.84, 31.14], [0.84, 3.59, 31.04], [-1.26, 5.41, 30.1], [-4.79, 9.45, 29.91], [-2.42, 7.94, 29.87], [-6.28, 7.48, 29.7], [-0.35, 3.89, 29.69], [-3.95, 10.97, 29.55], [1.41, 6.53, 29.55], [-3.73, 4.32, 29.47], [-1.48, 2.53, 29.44], [-6.55, 4.61, 29.1], [3.87, 5.79, 28.16], [0.49, 4.12, 28.08], [-0.31, 8.07, 28.24], [-3.83, 6.75, 28.06], [-6.48, 7.58, 26.99], [-2.66, 3.63, 26.83], [-0.47, 1.95, 26.86], [-1.83, 5.9, 26.37], [-4.69, 7.45, 26.61], [0.5, 8.3, 26.64], [-6.45, 4.59, 26.34], [2.4, 4.43, 26.4], [-4.13, 9.1, 26.09], [1.49, 6.8, 26.41], [-0.85, 8.53, 25.48], [-4.38, 6.15, 25.42]], "largest_force_eV_per_A": 0.019}, "notes_on_the_results": {"warnings": ["Ba₂TiO₄'s bare levels, and so the dipole, are those of its partly filled plane, and may be far from a real surface's. So may the line-up, where the crystals hardly bond.", "Alone, the slab of Ba₂TiO₄ has rearranged, moving an atom of Ba by 1.3 Å. Its bare levels are that slab's, and the work is measured against it."]}, "run_times": ["structure search with the learned potential PET-MAD and D3 (168 atoms): 444 s on 16 vCPUs (AMD EPYC).", "r²SCAN+rVV10 potentials and edges of a bulk crystal in our DFT code, 2 runs (14 to 28 atoms): 9 to 15 s each on 16 vCPUs (AMD EPYC).", "HSE06 band edges of a bulk crystal in our DFT code (14 atoms): 13 s on 16 vCPUs (AMD EPYC).", "HSE06 band edges of a bulk crystal in our DFT code (28 atoms): 9 s on 60 vCPUs (AMD EPYC).", "r²SCAN+rVV10 relaxation of a slab in our DFT code, 3 runs (84 to 168 atoms): 59 to 510 s each on 16 vCPUs (Intel Xeon).", "r²SCAN+rVV10 single point of a slab in our DFT code, 3 runs (84 to 168 atoms): 80 to 309 s each on 16 vCPUs (Intel Xeon)."]}